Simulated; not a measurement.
{"formula": "TiNb5Ru10B4", "space_group": "P4/m", "property": "Bader charges", "method": {"name": "r²SCAN, with Bader's analysis of the density", "program": "our DFT code", "known_error": "In our tests on over 100 crystals, our DFT code's and VASP's mean charges of an element differed by 0.01 e in the median, and by about 0.3 e at most, in perchlorates, where our DFT code's match a calculation with all the electrons."}, "notes": ["Sites are numbered by element in the order of the structure's list, and are given only where an element's atoms differ by 0.05 e or more.", "A Bader charge is not an oxidation state: in a salt it's usually smaller, and in an alloy it also counts how the atoms share the space.", "Our own script averages the atoms' charges, and gives any maximum of the density on a bond between two like atoms of a non-metal or metalloid to those atoms.", "Electrons between the atoms, as in an electride, count as an atom's unless the density has a maximum there."], "structure": {"cell": {"a": 9.351, "c": 2.999}, "sites": [["Ti", "1a", 0, 0, 0], ["Nb", "1c", 0.5, 0.5, 0], ["Nb", "4j", 0.1745, 0.3214, 0], ["Ru", "2f", 0, 0.5, 0.5], ["Ru", "4k", 0.0699, 0.7843, 0.5], ["Ru", "4k", 0.2811, 0.5718, 0.5], ["B", "4j", 0.119, 0.6258, 0]], "relaxed_in": "r²SCAN", "starting_structure": "a guess, made by putting other elements into another crystal's structure, and relaxing or resizing it with learned potentials"}, "values": {"mean_charges_e": {"Ti": 1.44, "Nb": 1.34, "Ru": -0.7, "B": -0.27}, "charges_of_unlike_sites_e": {"Nb1": 1.24, "Nb2": 1.36, "Ru1": -0.46, "Ru2": -0.8, "Ru3": -0.73}, "mean_basin_volumes_Å3": {"Ti": 8.8, "Nb": 12.8, "Ru": 16.0, "B": 7.3}}, "ground_state": {"method": "r²SCAN", "program": "our DFT code", "energy_above_hull_meV_per_atom": 0, "magnetic_order": "none"}, "run_times": {"this_property": ["Our DFT code, r²SCAN single point with Bader charges (20 atoms, 352 k-points): 28 s on 16 vCPUs (Intel Xeon)."]}}